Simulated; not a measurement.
{"series": "Adsorption of aldehydes and ketones on Co(0001), with a full layer of H in fcc hollows", "what_changes": "the groups on the carbonyl", "about": "These values are gathered from the members' own records, and the series may have further members that aren't given here. A pair of members is compared in the methods that have both. The methods disagree on it if two put it in opposite orders, each by more than any stated margin, and it's otherwise too close to tell if one is within that margin. Signs are counted likewise. A percentage is null where the mean size is within the margin. Agreement between methods doesn't show that they're right.", "quantities": [{"quantity": "adsorption energy, in eV", "methods_and_checks": ["Plane-wave PAW DFT, with one adsorbate in a periodic slab's cell. A learned potential proposed the poses, r²SCAN+rVV10 relaxed the best, and the other functionals took its lowest structure, which they relaxed again on metals and left as it was elsewhere, so another form may be lower in them. Each value is for the lowest structure found in which the adsorbate stays whole, counted from the clean slab and the free adsorbate, and is negative for binding. A member that reacted in every start, or in effect in its lowest structure, is missing. Reactions weren't searched for and no barrier was calculated, so a member with no remark on a lower product may be only metastable too. Members can also differ in their cell, as each one's coverage shows, and unlike surfaces in their slab's thickness and in how fully they're ended."], "members": [{"member": "MeCHO", "note": "1.2 per nm²; no bond to the surface; the search also met a lower product of a reaction, at -1.15 eV in r²SCAN+rVV10; its class is unchecked against measurements", "r²SCAN+rVV10": -0.29, "rev-vdW-DF2": -0.25, "vdW-DF2": -0.26}, {"member": "acetone", "note": "1.2 per nm²; no bond to the surface; the search also met a lower product of a reaction, at -1.03 eV in r²SCAN+rVV10; its class is unchecked against measurements", "r²SCAN+rVV10": -0.39, "rev-vdW-DF2": -0.34, "vdW-DF2": -0.34}, {"member": "butanal", "note": "1.2 per nm²; no bond to the surface; the search also met a lower product of a reaction, at -1.23 eV in r²SCAN+rVV10; its class is unchecked against measurements", "r²SCAN+rVV10": -0.48, "rev-vdW-DF2": -0.42, "vdW-DF2": -0.41}], "agreement": {"margin": 0.05, "rev-vdW-DF2 against r²SCAN+rVV10": {"on_each_member's_sign": {"agree": 3, "disagree": 0}, "on_each_pair's_order": {"agree": 3, "disagree": 0}, "mean_difference": 0.05, "mean_absolute_difference_as_percent_of_the_mean_size": 12.9, "mean_absolute_difference_in_changes_between_members_as_percent_of_their_mean_size": 10.5}, "vdW-DF2 against r²SCAN+rVV10": {"on_each_member's_sign": {"agree": 3, "disagree": 0}, "on_each_pair's_order": {"agree": 3, "disagree": 0}, "mean_difference": 0.05, "mean_absolute_difference_as_percent_of_the_mean_size": 12.9, "mean_absolute_difference_in_changes_between_members_as_percent_of_their_mean_size": 21.1}}}]}